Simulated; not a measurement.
{"material": "P6₃/mmc Nb₄AlC₃(0001) on Fm-3m MnSe(100)", "family": "metals on semiconductors and insulators", "design": {"substrate": "MnSe", "film": "Nb4AlC3", "fit": 1}, "method": "One abrupt interface between two stoichiometric slabs in vacuum, at 0 K, with the film strained to the substrate. Indices are on the axes of each space group's standard setting. Each crystal was relaxed beforehand in r²SCAN+rVV10 in VASP. The learned potential PET-MAD ranked its faces and endings, and with D3 chose the arrangement, and but for magnetic metals and some other magnets set the film's thinning and inner displacements and each slab's far face, which DFT holds as they are. r²SCAN+rVV10 in our DFT code (PAW, 480 eV, dipole correction) relaxed up to 6 Å on each side of the interface, and the same atoms of each slab alone, for up to three pairs of endings. The values are those of the pair with the highest work of separation less the cost of its two cuts, which is the potential's less what the bare slabs gain in DFT. Band edges are those of the unstrained bulk crystals in HSE06, plus any spin–orbit shift from r²SCAN in VASP, lined up by the atoms' potentials in each slab's middle, and followed to the interface along any field there.", "check_against_measurements": {"summary": "The barriers were compared with published measurements on 249 pairs, whatever face was measured and with a pair's two barriers related by its measured gap, and were 0.45 eV off for electrons and 0.53 for holes (root mean square), with the largest misses on wide gaps. Their differences between two substrates under one metal beat predicting none, though for electrons only narrowly without the gaps of over 5 eV, but those between two metals on one substrate didn't: they were 0.44 eV off against 0.38, though 70% of those measured at 0.2 eV or more had the right sign. The works were compared with those of 62 pairs, mostly from liquid drops on ceramics or glass and then raised by 28% (the median by which the solid metals' calculated surface energies exceed their liquids' measured surface tensions), and were 0.76 J/m² too high on average, most of all on nitrides, SiC and diamond, and their differences were worse than predicting none (1.04 against 0.54 J/m²). The dipole is unchecked. Where two metals' barriers were calculated to differ by 0.65 eV or more, the measured difference was typically a third of that, so a ranking of metals is the calculation's, and may not hold in real contacts. The 25 electron barriers that were calculated at 0.6 eV or less, with 1.5 eV or more for holes, were 0.5 eV too low on average. About a fifth of the library was added after this comparison: most of its magnets, ordered alloys and semimetals, every crystal of over 24 atoms, and those with Pr, Nd or a noble gas. Eleven electron barriers with those metals, seven of them Cr's, were then 0.77 eV off, or 0.43 without Cr on BN, which was 2.2 eV too low. Three more were stopped unfinished.", "properties": {"electron barrier": {"bar": "missed, with an error in a change of substrate of 0.63 eV, against a bar of 0.40 and 1.31 for predicting no change", "least_change_taken_as_resolved": "0.65 eV"}, "hole barrier": {"bar": "missed, with an error in a change of substrate of 0.80 eV, against a bar of 0.40 and 1.71 for predicting no change", "least_change_taken_as_resolved": "0.8 eV"}}, "failed": {"a barrier's change between two metals on one substrate": "an error of 0.44 eV, against a bar of 0.40 and 0.38 for predicting no change", "work of separation": "an error in a change of 1.04 J/m², against a bar of 0.45 and 0.54 for predicting no change"}}, "known_limit": "Against measurements of liquid metals on crystals with a gap, this method's works of separation did worse than predicting no change. They are those of ideal, clean faces, and can be many times the measured ones, above all on diamond, SiC and nitrides. Our DFT code often warns that a k-mesh, which is shifted off Γ, lacks the crystal's symmetry. For 107 bulk crystals with that warning, the HSE06 gaps were within 0.1 eV of VASP's. Its effect on the slabs is untested.", "warnings": ["HSE06 can miss a magnet's gap by over 1 eV. It makes those of iron(III)'s and chromium(III)'s oxides too wide, and those of manganese(II)'s compounds too narrow.", "Nothing tests how far the two crystals would react in time, or whether this interface could be grown. Other faces, endings or oxygen contents can give very different values."], "substrate": {"formula": "MnSe", "space_group": "Fm-3m", "lattice_lengths_A": [5.398, 5.398, 5.398], "face": "(100)", "cells_in_the_ending": 1, "outer_planes_before_relaxing": "Mn₂Se₂, Mn₂Se₂ at 2.7 Å", "on_the_relaxed_bare_face": "each element's outermost atom lies at a depth of 0.0 Å for Se and 0.3 Å for Mn", "space_group_note": "The group is that without the spins. The cell was relaxed in a magnetic order of lower symmetry.", "hse06_gap_eV": 2.2, "r2scan_rvv10_gap_without_spin_orbit_coupling_eV": 1.45, "spin_orbit_coupling_included": true, "bare_ionisation_energy_eV": 4.95, "bare_electron_affinity_eV": 2.75}, "film": {"formula": "Nb4AlC3", "space_group": "P6_3/mmc", "lattice_lengths_A": [3.135, 3.135, 24.262], "face": "(0001)", "cells_in_the_ending": 1, "outer_planes_before_relaxing": "Nb, C at 1.2 Å, Nb at 2.5 Å", "on_the_relaxed_bare_face": "each element's outermost atom lies at a depth of 0.0 Å for Nb, 1.1 Å for C and 9.7 Å for Al", "note": "The lattice lengths are the unstrained crystal's, and the bare levels the strained film's.", "bare_work_function_eV": 4.6}, "fit": "10 cells of Nb₄AlC₃(0001) on 3 of MnSe(100), with [5-4-10] along [01-3], in 87.4 Å² and 188 atoms; the film is strained by +3.3% and −0.6% in the plane and −0.9% along its normal", "values": {"electron_barrier_eV": 0.66, "hole_barrier_eV": 1.54, "work_of_separation_J_per_m2": 2.23, "shortest_distance_across_A": 2.73, "interface_dipole_eV": 1.18}, "standard_errors": {}, "definitions": {"electron_barrier_eV": "The substrate's conduction edge less the Fermi level.", "hole_barrier_eV": "The Fermi level less the substrate's valence edge.", "work_of_separation_J_per_m2": "The energy to part the interface into two relaxed slabs, with the film still strained.", "shortest_distance_across_A": "The shortest distance between an atom of the substrate and one of the film.", "interface_dipole_eV": "How far joining raises the film's levels against the substrate's, from where a common vacuum level puts them."}, "search": ["the learned potential PET-MAD, with D3's dispersion, relaxed 32 placings of 2 pairs of endings, and has a work of separation of 2.11 J/m² for this one", "MnSe ends, before relaxing and in one cell of its face, in Mn₂Se₂, Mn₂Se₂ at 2.7 Å", "Nb₄AlC₃ ends, before relaxing and in one cell of its face, in Nb, C at 1.2 Å, Nb at 2.5 Å", "the potential has no spin, and was given Mg in place of Mn"], "other_endings": ["in the same DFT with Nb₄AlC₃ ending in Al, Nb at 2.3 Å, which ranks 0.94 J/m² behind: electron barrier 0.59 eV, hole barrier 1.61 eV, dipole +0.90 eV and work of separation 1.32 J/m², with a bare work function of 4.25 eV for Nb₄AlC₃ and Al–Se nearest across (its joined cell's furthest atom, of Al, moved 0.20 Å)"], "bonding": "shortest distance across 2.73 Å (Nb–Se, the film's atom first); contacts within 1.17 times their covalent radii and 0.7 Å of both atoms' shortest: Nb–Se 16.0 per nm² at 2.73–2.96 Å, Nb–Mn 20.6 per nm² at 2.84–3.44 Å", "magnetism": ["bulk MnSe is antiferromagnetic, with 4.4 µB on Mn, which came lowest from 3 collinear starts in VASP's r²SCAN before it was relaxed, by 59 meV for each magnetic atom; longer and non-collinear orders weren't tried, and the real crystal's may differ", "in our DFT code's spheres, which differ from VASP's, its magnetic atoms nearest the interface have 4.0 to 4.1 µB on Mn, against 4.3 µB on Mn at the bare face; inside the slab they have 4.4 µB on Mn", "MnSe's cells are counted as magnetic ones, and its slab's moments needn't cancel", "MnSe's spin–orbit shifts are for one arbitrary direction of its spins", "with spins started as in the bulk, the joined cell has 0.0 µB, and its parts 0.0"], "moments_of_the_structures_atoms_bohr_magnetons": [4.36, 0.02, -4.36, -0.02, 4.38, -0.01, -4.38, 0.01, 4.36, 0.0, -4.36, -0.0, 4.35, -0.0, -4.35, 0.0, 4.35, 0.0, -4.35, -0.0, 4.35, 0.0, -4.35, -0.0, 4.36, 0.0, -4.36, -0.0, 4.34, -0.01, -4.34, 0.01, 4.11, -0.01, -4.05, 0.01, 4.36, 0.02, -4.36, -0.02, 4.38, -0.01, -4.38, 0.01, 4.36, 0.0, -4.36, -0.0, 4.35, -0.0, -4.35, 0.0, 4.35, 0.0, -4.35, -0.0, 4.35, 0.0, -4.35, -0.0, 4.36, 0.0, -4.36, -0.0, 4.34, -0.01, -4.34, 0.01, 4.05, -0.02, -4.12, 0.01, 4.36, 0.02, -4.36, -0.02, 4.38, -0.01, -4.38, 0.01, 4.36, 0.0, -4.36, -0.0, 4.35, -0.0, -4.35, 0.0, 4.35, 0.0, -4.35, -0.0, 4.35, 0.0, -4.35, -0.0, 4.36, 0.0, -4.36, -0.0, 4.34, -0.01, -4.34, 0.01, 4.12, -0.01, -4.11, 0.02, 0.0, 0.0, -0.0, 0.0, -0.0, -0.01, 0.01, -0.08, 0.0, -0.0, 0.0, 0.0, 0.0, -0.01, 0.0, 0.01, -0.0, 0.0, 0.0, -0.0, -0.0, -0.0, -0.0, 0.07, -0.0, -0.0, 0.0, -0.0, 0.0, 0.01, -0.01, 0.08, 0.0, 0.0, -0.0, -0.0, 0.0, -0.02, 0.0, 0.01, -0.0, -0.0, 0.0, -0.0, -0.0, 0.0, 0.0, -0.04, -0.0, 0.0, -0.0, -0.0, -0.0, 0.01, -0.0, -0.0, 0.0, -0.0, -0.0, 0.0, 0.0, 0.0, 0.0, -0.07, -0.0, -0.0, 0.0, 0.0, -0.0, 0.02, -0.0, -0.01, 0.0, 0.0, -0.0, 0.0, 0.0, -0.0, -0.0, 0.04], "structure": {"cell_A": [[3.82, 7.63, 0.0], [-7.639, 7.63, 0.0], [0.0, 0.0, 48.0]], "symbols": "Mn Se Mn Se Mn Se Mn Se Mn Se Mn Se Mn Se Mn Se Mn Se Mn Se Mn Se Mn Se Mn Se Mn Se Mn Se Mn Se Mn Se Mn Se Mn Se Mn Se Mn Se Mn Se Mn Se Mn Se Mn Se Mn Se Mn Se Mn Se Mn Se Mn Se Mn Se Mn Se Mn Se Mn Se Mn Se Mn Se Mn Se Mn Se Mn Se Mn Se Mn Se Mn Se Mn Se Mn Se Mn Se Mn Se Mn Se Mn Se Mn Se Mn Se Mn Se Mn Se Mn Se Mn Se Al Nb C Nb C Nb C Nb Al Nb C Nb C Nb C Nb Al Nb C Nb C Nb C Nb Al Nb C Nb C Nb C Nb Al Nb C Nb C Nb C Nb Al Nb C Nb C Nb C Nb Al Nb C Nb C Nb C Nb Al Nb C Nb C Nb C Nb Al Nb C Nb C Nb C Nb Al Nb C Nb C Nb C Nb", "substrate_atoms": 108, "positions_from_the_learned_potential_A": [[-3.82, 15.24, 7.19], [-1.91, 9.51, 6.96], [-3.82, 11.42, 7.19], [-1.91, 13.32, 6.96], [-1.91, 9.51, 9.71], [-3.82, 11.42, 9.82], [-1.91, 13.33, 9.71], [-3.82, 15.23, 9.82], [-3.82, 11.42, 12.53], [-1.91, 13.32, 12.53], [-3.82, 15.23, 12.53], [-1.91, 9.51, 12.53], [-1.91, 13.33, 15.23], [-3.82, 15.24, 15.23], [-1.91, 9.51, 15.23], [-3.82, 11.42, 15.23], [-3.82, 15.24, 17.93], [-1.91, 9.52, 17.93], [-3.82, 11.43, 17.93], [-1.91, 13.33, 17.93], [-1.91, 9.52, 20.63], [-3.82, 11.43, 20.63], [-1.91, 13.34, 20.63], [-3.82, 15.25, 20.63], [-3.82, 11.44, 23.33], [-1.91, 13.34, 23.33], [-3.82, 15.25, 23.33], [-1.91, 9.53, 23.33], [-1.91, 13.35, 25.94], [3.82, 7.62, 26.17], [-1.91, 9.53, 25.97], [-3.81, 11.45, 26.16], [-3.75, 7.67, 28.81], [-1.88, 9.55, 28.91], [-0.01, 11.44, 28.81], [-1.92, 13.34, 29.13], [-0.0, 7.61, 7.19], [-5.73, 9.51, 6.96], [-0.0, 3.79, 7.19], [1.91, 5.69, 6.96], [-5.73, 9.51, 9.71], [-0.0, 3.79, 9.82], [1.91, 5.7, 9.71], [-0.0, 7.6, 9.82], [0.0, 3.79, 12.53], [1.91, 5.7, 12.53], [0.0, 7.6, 12.53], [-5.73, 9.51, 12.53], [1.91, 5.7, 15.23], [0.0, 7.61, 15.23], [-5.73, 9.51, 15.23], [0.0, 3.79, 15.23], [-0.0, 7.61, 17.93], [-5.73, 9.52, 17.93], [0.0, 3.8, 17.93], [1.91, 5.7, 17.93], [-5.73, 9.52, 20.63], [0.0, 3.8, 20.63], [1.91, 5.71, 20.63], [-0.0, 7.62, 20.63], [-0.0, 3.81, 23.33], [1.91, 5.71, 23.33], [-0.0, 7.62, 23.33], [-5.73, 9.53, 23.33], [1.91, 5.72, 25.97], [0.01, 7.63, 26.16], [-5.73, 9.53, 25.97], [-0.01, 3.79, 26.17], [3.81, 7.62, 28.81], [-5.75, 9.49, 28.92], [-3.87, 11.36, 28.8], [1.94, 5.74, 28.92], [-3.82, 7.61, 7.19], [1.91, 9.51, 6.96], [-0.0, 11.42, 7.19], [-1.91, 5.69, 6.96], [1.91, 9.51, 9.71], [-0.0, 11.42, 9.82], [-1.91, 5.7, 9.71], [-3.82, 7.6, 9.82], [-0.0, 11.42, 12.53], [-1.91, 5.7, 12.53], [-3.82, 7.6, 12.53], [1.91, 9.51, 12.53], [-1.91, 5.7, 15.23], [-3.82, 7.61, 15.23], [1.91, 9.51, 15.23], [-0.0, 11.42, 15.23], [-3.82, 7.61, 17.93], [1.91, 9.52, 17.93], [-0.0, 11.43, 17.93], [-1.91, 5.7, 17.93], [1.91, 9.52, 20.63], [-0.0, 11.43, 20.63], [-1.91, 5.71, 20.63], [-3.82, 7.62, 20.63], [-0.0, 11.44, 23.33], [-1.91, 5.71, 23.33], [-3.82, 7.62, 23.33], [1.91, 9.53, 23.33], [-1.91, 5.71, 25.97], [-3.83, 7.6, 26.17], [1.91, 9.53, 25.94], [-0.0, 11.44, 26.17], [-0.05, 7.55, 28.8], [1.9, 9.52, 29.13], [0.07, 3.85, 28.81], [-1.93, 5.67, 28.92], [3.34, 8.07, 41.04], [-3.02, 14.42, 38.85], [-6.33, 8.56, 37.69], [3.36, 8.05, 36.4], [-3.0, 14.4, 35.07], [-6.29, 8.57, 33.75], [3.39, 8.01, 32.49], [-2.94, 14.34, 31.45], [-1.24, 3.49, 41.04], [0.03, 2.21, 38.85], [0.55, 3.99, 37.69], [-1.23, 3.47, 36.4], [0.06, 2.19, 35.08], [0.59, 3.96, 33.75], [-1.15, 3.43, 32.47], [0.07, 2.1, 31.21], [1.05, 5.78, 41.04], [-5.31, 12.13, 38.85], [2.84, 6.28, 37.69], [1.06, 5.76, 36.4], [-5.28, 12.11, 35.08], [2.84, 6.24, 33.75], [1.06, 5.77, 32.41], [-5.28, 12.12, 31.34], [-0.48, 11.89, 41.04], [0.8, 10.61, 38.85], [-2.51, 4.75, 37.69], [-0.46, 11.87, 36.4], [0.82, 10.59, 35.07], [-2.47, 4.75, 33.75], [-0.43, 11.83, 32.49], [0.88, 10.52, 31.45], [-2.01, 6.55, 41.04], [-0.73, 5.27, 38.85], [-0.22, 7.04, 37.69], [-1.99, 6.53, 36.4], [-0.71, 5.24, 35.08], [-0.19, 7.0, 33.75], [-1.99, 6.53, 32.42], [-0.72, 5.22, 31.35], [0.28, 8.84, 41.04], [1.56, 7.55, 38.85], [2.08, 9.33, 37.69], [0.3, 8.81, 36.4], [1.58, 7.52, 35.08], [2.12, 9.29, 33.77], [0.34, 8.74, 32.46], [1.68, 7.52, 31.2], [-5.06, 7.31, 41.04], [-3.79, 6.03, 38.85], [-3.27, 7.8, 37.69], [-5.05, 7.29, 36.4], [-3.75, 6.01, 35.08], [-3.23, 7.78, 33.75], [-4.97, 7.25, 32.47], [-3.75, 5.92, 31.21], [-2.77, 9.6, 41.04], [-1.49, 8.32, 38.85], [-0.98, 10.09, 37.69], [-2.76, 9.58, 36.4], [-1.46, 8.29, 35.08], [-0.98, 10.05, 33.75], [-2.76, 9.58, 32.41], [-1.46, 8.3, 31.33], [-5.83, 10.36, 41.04], [-4.55, 9.08, 38.85], [-4.03, 10.85, 37.69], [-5.81, 10.34, 36.4], [-4.53, 9.05, 35.08], [-4.01, 10.82, 33.75], [-5.81, 10.34, 32.42], [-4.54, 9.04, 31.35], [-3.53, 12.65, 41.04], [-2.26, 11.37, 38.85], [-1.74, 13.14, 37.69], [-3.52, 12.63, 36.4], [-2.24, 11.33, 35.08], [-1.7, 13.1, 33.77], [-3.48, 12.55, 32.47], [-2.15, 11.34, 31.2]], "relaxed_positions_A": [[-3.82, 15.24, 7.19], [-1.91, 9.51, 6.96], [-3.82, 11.42, 7.19], [-1.91, 13.32, 6.96], [-1.91, 9.51, 9.71], [-3.82, 11.42, 9.82], [-1.91, 13.33, 9.71], [-3.82, 15.23, 9.82], [-3.82, 11.42, 12.53], [-1.91, 13.32, 12.53], [-3.82, 15.23, 12.53], [-1.91, 9.51, 12.53], [-1.91, 13.33, 15.23], [-3.82, 15.24, 15.23], [-1.91, 9.51, 15.23], [-3.82, 11.42, 15.23], [-3.82, 15.24, 17.93], [-1.91, 9.52, 17.93], [-3.82, 11.43, 17.93], [-1.91, 13.33, 17.93], [-1.91, 9.52, 20.63], [-3.82, 11.43, 20.63], [-1.91, 13.34, 20.63], [-3.82, 15.25, 20.63], [-3.82, 11.44, 23.33], [-1.91, 13.34, 23.33], [-3.82, 15.25, 23.33], [-1.91, 9.53, 23.33], [-1.91, 13.34, 26.07], [3.82, 7.61, 26.05], [-1.89, 9.49, 26.06], [-3.79, 11.42, 26.06], [-3.77, 7.69, 28.7], [-1.89, 9.56, 28.77], [-0.02, 11.45, 28.69], [-1.9, 13.33, 28.95], [-0.0, 7.61, 7.19], [-5.73, 9.51, 6.96], [-0.0, 3.79, 7.19], [1.91, 5.69, 6.96], [-5.73, 9.51, 9.71], [-0.0, 3.79, 9.82], [1.91, 5.7, 9.71], [-0.0, 7.6, 9.82], [0.0, 3.79, 12.53], [1.91, 5.7, 12.53], [0.0, 7.6, 12.53], [-5.73, 9.51, 12.53], [1.91, 5.7, 15.23], [0.0, 7.61, 15.23], [-5.73, 9.51, 15.23], [0.0, 3.79, 15.23], [0.0, 7.61, 17.93], [-5.73, 9.52, 17.93], [0.0, 3.8, 17.93], [1.91, 5.7, 17.93], [-5.73, 9.52, 20.63], [0.0, 3.8, 20.63], [1.91, 5.71, 20.63], [0.0, 7.62, 20.63], [0.0, 3.81, 23.33], [1.91, 5.71, 23.33], [0.0, 7.62, 23.33], [-5.73, 9.53, 23.33], [1.93, 5.68, 26.06], [0.03, 7.6, 26.06], [-5.71, 9.5, 26.05], [0.0, 3.77, 26.05], [3.8, 7.64, 28.69], [-5.79, 9.49, 28.77], [-3.89, 11.38, 28.7], [1.93, 5.75, 28.77], [-3.82, 7.61, 7.19], [1.91, 9.51, 6.96], [-0.0, 11.42, 7.19], [-1.91, 5.69, 6.96], [1.91, 9.51, 9.71], [-0.0, 11.42, 9.82], [-1.91, 5.7, 9.71], [-3.82, 7.6, 9.82], [0.0, 11.42, 12.53], [-1.91, 5.7, 12.53], [-3.82, 7.6, 12.53], [1.91, 9.51, 12.53], [-1.91, 5.7, 15.23], [-3.82, 7.61, 15.23], [1.91, 9.51, 15.23], [0.0, 11.42, 15.23], [-3.82, 7.61, 17.93], [1.91, 9.52, 17.93], [0.0, 11.43, 17.93], [-1.91, 5.7, 17.93], [1.91, 9.52, 20.63], [0.0, 11.43, 20.63], [-1.91, 5.71, 20.63], [-3.82, 7.62, 20.63], [0.0, 11.44, 23.33], [-1.91, 5.71, 23.33], [-3.82, 7.62, 23.33], [1.91, 9.53, 23.33], [-1.89, 5.68, 26.05], [-3.82, 7.58, 26.05], [1.91, 9.52, 26.07], [0.0, 11.42, 26.05], [-0.07, 7.56, 28.7], [1.92, 9.51, 28.95], [0.05, 3.88, 28.7], [-1.97, 5.68, 28.77], [3.34, 8.09, 40.89], [-3.02, 14.43, 38.7], [-6.32, 8.58, 37.54], [3.36, 8.06, 36.25], [-3.0, 14.41, 34.93], [-6.3, 8.59, 33.59], [3.38, 8.04, 32.34], [-2.96, 14.38, 31.23], [-1.24, 3.51, 40.89], [0.04, 2.23, 38.7], [0.55, 4.0, 37.54], [-1.22, 3.49, 36.25], [0.05, 2.21, 34.93], [0.57, 3.97, 33.59], [-1.18, 3.47, 32.3], [0.06, 2.16, 31.1], [1.05, 5.8, 40.89], [-5.31, 12.15, 38.7], [2.84, 6.29, 37.54], [1.07, 5.78, 36.25], [-5.29, 12.13, 34.93], [2.84, 6.27, 33.59], [1.07, 5.78, 32.29], [-5.29, 12.12, 31.19], [-0.48, 11.9, 40.89], [0.8, 10.62, 38.7], [-2.5, 4.76, 37.54], [-0.46, 11.88, 36.25], [0.82, 10.6, 34.93], [-2.48, 4.77, 33.59], [-0.44, 11.86, 32.34], [0.86, 10.56, 31.23], [-2.0, 6.56, 40.89], [-0.73, 5.28, 38.7], [-0.21, 7.05, 37.54], [-1.99, 6.54, 36.25], [-0.71, 5.26, 34.93], [-0.18, 7.04, 33.59], [-2.0, 6.54, 32.29], [-0.7, 5.26, 31.18], [0.29, 8.85, 40.89], [1.56, 7.57, 38.7], [2.08, 9.34, 37.54], [0.3, 8.83, 36.25], [1.58, 7.55, 34.93], [2.1, 9.33, 33.62], [0.32, 8.79, 32.3], [1.63, 7.54, 31.1], [-5.06, 7.32, 40.89], [-3.78, 6.04, 38.7], [-3.27, 7.81, 37.54], [-5.04, 7.3, 36.25], [-3.77, 6.02, 34.93], [-3.25, 7.78, 33.59], [-5.0, 7.29, 32.3], [-3.76, 5.97, 31.1], [-2.77, 9.61, 40.89], [-1.49, 8.33, 38.7], [-0.98, 10.1, 37.54], [-2.75, 9.59, 36.25], [-1.47, 8.31, 34.93], [-0.98, 10.08, 33.59], [-2.75, 9.59, 32.29], [-1.47, 8.3, 31.18], [-5.82, 10.37, 40.89], [-4.55, 9.09, 38.7], [-4.03, 10.87, 37.54], [-5.81, 10.35, 36.25], [-4.53, 9.08, 34.93], [-4.0, 10.85, 33.59], [-5.82, 10.35, 32.29], [-4.52, 9.08, 31.18], [-3.53, 12.66, 40.89], [-2.26, 11.38, 38.7], [-1.74, 13.16, 37.54], [-3.52, 12.64, 36.25], [-2.24, 11.37, 34.93], [-1.72, 13.14, 33.62], [-3.5, 12.6, 32.3], [-2.19, 11.36, 31.1]], "largest_force_eV_per_A": 0.067}, "run_times": ["structure search with the learned potential PET-MAD and D3 (188 atoms): 216 s on 16 vCPUs (AMD EPYC).", "r²SCAN+rVV10 potentials and edges of a bulk crystal in our DFT code (4 atoms): 10 s on 16 vCPUs (AMD EPYC).", "HSE06 band edges of a bulk crystal in our DFT code (4 atoms): 18 s on 16 vCPUs (AMD EPYC).", "r²SCAN+rVV10 relaxation of a slab in our DFT code, 3 runs (188 atoms): 12,730 to 17,010 s each on 16 vCPUs (AMD EPYC).", "r²SCAN+rVV10 single point of a slab in our DFT code (188 atoms): 8,942 s on 60 vCPUs (Intel Xeon).", "r²SCAN+rVV10 relaxation of a slab in our DFT code, 6 runs (80 to 188 atoms): 61 to 5,003 s each on 16 vCPUs (AMD EPYC).", "r²SCAN+rVV10 single point of a slab in our DFT code, 3 runs (80 to 108 atoms): 13 to 257 s each on 16 vCPUs (AMD EPYC).", "r²SCAN+rVV10 single point of a slab in our DFT code (188 atoms): 913 s on 60 vCPUs (Intel Xeon)."]}